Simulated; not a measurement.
{"property": "nucleation of a metal on a surface: a small cluster, flat against heaped", "metal": "Mo", "atoms": 4, "substrate": "hydroxylated monoclinic HfO₂(-111), with 2.3 terminal OH and 2.3 bridging OH per nm²", "series": ["Mo clusters on hydroxylated monoclinic HfO₂(-111), with 2.3 terminal OH and 2.3 bridging OH per nm², by the number of atoms", "Clusters of 4 atoms on hydroxylated monoclinic HfO₂(-111), with 2.3 terminal OH and 2.3 bridging OH per nm², by the metal", "Clusters of 4 Mo atoms, by the substrate"], "slab": "The slab was cut from the bulk crystal, with 3 trilayers, of which the lowest is held. Water was split on it, at places that were sought with the learned potential PET-MAD and ranked in r²SCAN+rVV10. Its back has the same ending, which is held too. Its cell has 126 atoms. A terminal OH can lean over to bridge two Hf at almost no change of energy, so an adsorbate can move it. On the like face of ZrO₂ every OH is bridging.", "method": "Plane-wave PAW DFT, with a dipole correction, a 2×2 k-mesh and 0.03 eV of Gaussian smearing, from which the energies are extrapolated to none. r²SCAN+rVV10 (cutoff 570 eV) chose the structures. PBEsol (510 eV) and rev-vdW-DF2 (510 eV) relaxed those again wherever they give a value, with no wider search. All are on r²SCAN+rVV10's lattice. HSE06+D3(BJ) (510 eV) gives single points on r²SCAN+rVV10's structures. In the DFT code each final energy had a search for lower electronic states with collinear spins, which doesn't try every magnetic order. There is no spin–orbit, zero-point or thermal term, and no vibrations were calculated. The free atom is in each method's lowest state, which needn't be the real atom's.", "search": "The learned potentials PET-MAD-S v1.6.0 and PET-OMat-S v1.0.0 (with D3) and a third one relaxed 510 random, grown and altered starts, and any that split or came within 4.3 Å of its periodic image was dropped. r²SCAN+rVV10 at 450 eV on a 1×1 k-mesh shifted off Γ began to relax 25 of their low structures, and went on with 9, of which 3 had the full settings. A potential also chose some of the relaxations' steps, but every structure here ends on DFT's own forces (at most 0.06 eV/Å, or 0.08 in the other relaxed methods).", "definitions": "A cluster is heaped if an atom sits on top of others, or stands over 1.2 Å above one and clearly further from the slab, so an upright one counts. Any other is called flat, and can be tilted, puckered or even three-dimensional. Either may be a saddle. One under which a bond of the slab has parted counts apart, as reacted. Reactions, alloying and defects weren't searched for. But for their difference, the energies are of the lower of flat and heaped, and a positive binding is a gain.", "known_errors": "This method missed our own marks against measurements. In r²SCAN+rVV10, dimers' binding on metals had a median error of 47% (0.09 eV; always guessing the measured median gives 34%), too strong in 6 of 14, with the right sign in 10 of 11 changes over 0.1 eV. Lone atoms' binding, nearly all on metals, had a median error of 26% (0.53 eV; always guessing the measured median gives 15%), too strong in 21 of 26, with the right sign in 48 of 62 changes over 0.1 eV. Whether the flat cluster of six is the lower gave the observed wetting in 50 of 59 pairs, and wrongly said 'wets' in 9 and 'does not wet' in 0, while guessing that metals alone are wetted gets 50. No nitride, silica or passivated face was among these. A search of twice the effort from another seed, on 25 random pairs of this sort, ended over 0.1 eV lower for 8 of 129 structures and as much higher for 1 (by at most 1.2 eV, or 11% of that one's binding against free atoms). It found 6 forms that the first hadn't, and missed 3. With a denser mesh (and a metal one layer thicker) or a wider sheet, the binding per atom of 12 clusters of four against free atoms moved by at most 0.09 eV (2%). Heaped less flat moved by at most 0.11 eV (10% of its mean size), but for one case whose new search missed the lowest heap, by 2.0 eV.", "doubts": ["Some of these results are doubtful; see the notes after them."], "energies_eV": {"heaped less flat, for the whole cluster (positive if flat is lower)": {"r²SCAN+rVV10": -0.03, "rev-vdW-DF2": -0.15, "HSE06+D3(BJ)": -0.08}, "binding per atom, against lone adatoms": {"r²SCAN+rVV10": 1.9, "PBEsol": 2.33, "rev-vdW-DF2": 2.27, "HSE06+D3(BJ)": 1.73}, "binding of the last atom, against a lone adatom": {"r²SCAN+rVV10": 2.79, "PBEsol": 3.58, "rev-vdW-DF2": 3.37}, "energy per atom over the bulk metal": {"r²SCAN+rVV10": 2.76, "PBEsol": 2.79, "rev-vdW-DF2": 2.67}, "binding per atom, against free atoms": {"r²SCAN+rVV10": 3.22, "PBEsol": 4.33, "rev-vdW-DF2": 4.09, "HSE06+D3(BJ)": 3.11}, "binding against two clusters, of 2 and 2 atoms": {"r²SCAN+rVV10": 2.83, "PBEsol": 3.33, "rev-vdW-DF2": 2.83, "HSE06+D3(BJ)": 2.52}}, "agreement_on_the_sign": {"heaped less flat, for the whole cluster (positive if flat is lower)": "too close to tell, as a value is within 0.05 eV of zero", "binding per atom, against lone adatoms": "all 4 methods agree"}, "changes_of_form": ["In PBEsol the flat cluster reacted with the surface."], "reacted_over_the_lowest_intact_in_r²SCAN+rVV10_eV": -1.37, "structures_in_r²SCAN+rVV10": {"surface_cell_ang": [[11.87, 0.0], [-4.94, 11.03]], "flat": {"shape": "planar", "raised_atoms": 0, "distances_between_neighbours_ang": [2.24, 2.28, 2.28, 2.42, 2.76], "each_atom's_nearest_in_the_slab_ang": ["O 2.14, O 2.18", "O 2.19", "O 2.20", "O 2.19"], "heights_over_the_clean_slab's_highest_atom_but_H_ang": [0.56, 0.97, 1.21, 0.82], "largest_move_of_a_slab_atom_but_H_ang": 1.57, "bader_charge_e": 0.64, "atoms'_Hirshfeld_moments_muB": [0.9, 0.3, -0.2, 0.6], "moment_of_the_cell_muB": 2.0, "highest_filled_and_lowest_empty_level_on_the_mesh_from_the_vacuum_eV": [-3.8, -3.07], "binding_within_the_cluster_lifted_off_and_frozen_eV": 7.41, "binding_of_that_frozen_cluster_to_the_slab_eV": 5.44, "distance_to_its_periodic_image_ang": 9.4, "atoms_from_its_middle_ang": ["Mo -0.98 0.96 -0.33", "Mo 1.03 -0.90 0.08", "Mo 1.13 1.37 0.32", "Mo -1.19 -1.43 -0.07"], "nearest_slab_atoms_ang": ["O -0.78 1.25 -2.44", "O -2.48 2.39 -0.99", "O 2.57 -2.20 -0.78", "O -1.65 -2.54 -1.91", "O 1.98 2.33 -1.48", "H 2.50 3.15 -1.16", "H 3.44 -2.23 -0.37", "Hf -0.32 -0.83 -2.65", "H -3.86 -0.91 -0.90", "H -3.06 2.93 -0.45", "O 1.69 -0.23 -2.91", "Hf -2.84 1.66 -2.94", "Hf 0.15 3.18 -2.47", "O 0.81 -2.67 -2.79"]}, "heaped": {"shape": "three-dimensional", "raised_atoms": 1, "distances_between_neighbours_ang": [2.15, 2.2, 2.46, 2.62, 2.64, 2.96], "each_atom's_nearest_in_the_slab_ang": ["O 2.15", "O 2.19, O 2.37", "O 2.21, O 2.36", "H 3.58"], "heights_over_the_clean_slab's_highest_atom_but_H_ang": [0.82, 0.67, 0.74, 2.56], "largest_move_of_a_slab_atom_but_H_ang": 0.37, "bader_charge_e": 0.76, "atoms'_Hirshfeld_moments_muB": [-0.5, 0.5, 0.5, -0.5], "moment_of_the_cell_muB": 0.0, "highest_filled_and_lowest_empty_level_on_the_mesh_from_the_vacuum_eV": [-3.5, -2.83], "binding_within_the_cluster_lifted_off_and_frozen_eV": 7.11, "binding_of_that_frozen_cluster_to_the_slab_eV": 5.78, "distance_to_its_periodic_image_ang": 9.3, "atoms_from_its_middle_ang": ["Mo -1.05 0.90 -0.38", "Mo -0.90 -1.29 -0.53", "Mo 1.52 0.41 -0.45", "Mo 0.43 -0.02 1.36"], "nearest_slab_atoms_ang": ["O -0.71 1.53 -2.40", "O -2.65 -2.52 -1.01", "O 3.42 1.36 -1.05", "O 2.31 -1.36 -1.79", "O -0.50 -2.55 -2.50", "H 2.02 -2.02 -1.15", "O 1.70 1.11 -3.03", "H -3.42 -2.21 -0.53", "Hf 0.36 -0.51 -2.79", "H 4.22 1.31 -0.51", "Hf -2.54 -2.00 -3.09", "H -2.95 3.17 -1.46", "O -3.46 2.37 -1.80"]}, "reacted": {"shape": "planar", "distances_between_neighbours_ang": [2.28, 2.29, 2.3, 2.31, 2.79], "each_atom's_nearest_in_the_slab_ang": ["H 1.95, O 1.99, O 2.13", "O 2.17", "H 1.90, O 2.19", "O 2.19"], "heights_over_the_clean_slab's_highest_atom_but_H_ang": [0.51, 0.9, 0.89, 1.18], "slab_bonds_parted": {"H–O": 1}, "largest_move_of_a_slab_atom_but_H_ang": 1.07, "bader_charge_e": 1.52, "atoms'_Hirshfeld_moments_muB": [0.0, 0.0, 0.0, 0.0], "moment_of_the_cell_muB": 0.0, "highest_filled_and_lowest_empty_level_on_the_mesh_from_the_vacuum_eV": [-3.98, -2.94], "distance_to_its_periodic_image_ang": 9.5, "atoms_from_its_middle_ang": ["Mo -1.04 0.89 -0.36", "Mo 1.08 -0.89 0.03", "Mo -1.16 -1.38 0.02", "Mo 1.11 1.38 0.31"], "nearest_slab_atoms_ang": ["H -1.87 -0.03 1.14", "O -2.59 2.00 -0.92", "O -0.59 1.26 -2.41", "O 2.67 -2.11 -0.78", "O -1.48 -2.44 -1.87", "O 2.05 2.33 -1.43", "H 2.59 3.15 -1.11", "H 3.54 -2.14 -0.35", "H -3.75 -0.78 -0.91", "Hf -0.17 -0.81 -2.70", "Hf -2.74 1.71 -2.83", "O 1.83 -0.20 -2.92", "O 0.94 -2.63 -2.81"]}}, "states_in_HSE06+D3(BJ)": {"flat": {"moment_of_the_cell_muB": 2.0, "highest_filled_and_lowest_empty_level_on_the_mesh_from_the_vacuum_eV": [-3.95, -2.76]}, "heaped": {"moment_of_the_cell_muB": 0.0, "highest_filled_and_lowest_empty_level_on_the_mesh_from_the_vacuum_eV": [-3.64, -2.42]}, "clean slab": {"band_edges_from_the_vacuum_on_a_2x2_mesh_through_Gamma_eV": [-7.74, -1.76]}, "D3's_part_of_heaped_less_flat_which_can_jump_with_coordination_eV": 0.19}, "lone_adatom": {"binding_against_the_free_atom_eV": {"r²SCAN+rVV10": 1.32, "PBEsol": 2.0, "rev-vdW-DF2": 1.81, "HSE06+D3(BJ)": 1.38}, "in_r²SCAN+rVV10": {"each_atom's_nearest_in_the_slab_ang": ["O 2.09, O 2.13, O 2.17"], "heights_over_the_clean_slab's_highest_atom_but_H_ang": [0.12], "largest_move_of_a_slab_atom_but_H_ang": 0.34, "bader_charge_e": 0.51, "atoms'_Hirshfeld_moments_muB": [1.8], "moment_of_the_cell_muB": 2.0, "highest_filled_and_lowest_empty_level_on_the_mesh_from_the_vacuum_eV": [-3.64, -2.29]}}, "free_atom's_unpaired_electrons": {"r²SCAN+rVV10": 6.0, "PBEsol": 6.0, "rev-vdW-DF2": 6.0, "HSE06+D3(BJ)": 6.0}, "bulk_metal_cohesive_energy_eV": {"r²SCAN+rVV10": 5.99, "PBEsol": 7.12, "rev-vdW-DF2": 6.76}, "clean_slab_in_r²SCAN+rVV10": {"band_edges_from_the_vacuum_on_a_2x2_mesh_through_Gamma_eV": [-7.01, -2.15]}, "other_runs": "Those of the lone adatom, the clean slab and the other references are in this pair's record of two atoms, and each smaller cluster's in its own.", "notes_on_the_results": {"doubts": ["Under the heaped cluster of 3, a slab atom over 4.5 Å away moved by 1.7 Å, so its energy may include a change of the surface itself.", "The lone adatom is only metastable. A separate search found one that stretches or opens a bond of the surface, and is more strongly bound by 2.32 eV in r²SCAN+rVV10 (64% of its binding), 1.04 eV in PBEsol (34% of its binding) and 1.16 eV in rev-vdW-DF2 (39% of its binding).", "With 4 Mo a reacted structure lies lower in r²SCAN+rVV10, so the intact ones that the energies use are only metastable.", "The program questioned the state or energy of the heaped cluster in HSE06+D3(BJ) (dispersion_reference_change)."]}, "run_times": ["relaxations with a learned potential, and not DFT, 5 runs (130 atoms): 2 to 30 s each on one shared H100.", "search for a cluster's structures on the learned potential PET-MAD-S v1.6.0 (130 atoms): 1,608 s on 8 vCPUs (AMD EPYC).", "search for a cluster's structures on the learned potential PET-OMat-S v1.0.0 (130 atoms): 892 s on 8 vCPUs (AMD EPYC).", "r²SCAN+rVV10 points of a first look at a cluster, in the DFT code, 7 runs (130 atoms): 454 to 1,613 s each on 8 vCPUs (AMD EPYC, Intel Xeon).", "r²SCAN+rVV10 points of a first look at a cluster (first steps chosen on PET-OMat-S v1.0.0, corrected to them), in the DFT code, 7 runs (130 atoms): 341 to 945 s each on 16 vCPUs (AMD EPYC, Intel Xeon).", "r²SCAN+rVV10 points of a first look at a cluster, in the DFT code, 3 runs (130 atoms): 386 to 571 s each on 16 vCPUs (AMD EPYC, Intel Xeon).", "r²SCAN+rVV10 points of a first look at a cluster (first steps chosen on PET-MAD-S v1.6.0, corrected to them), in the DFT code, 2 runs (130 atoms): 570 to 716 s each on 8 vCPUs (AMD EPYC).", "r²SCAN+rVV10 points of a first look at a cluster (first steps chosen on PET-MAD-S v1.6.0, corrected to them), in the DFT code, 5 runs (130 atoms): 431 to 772 s each on 16 vCPUs (AMD EPYC, Intel Xeon).", "r²SCAN+rVV10 points of a first look at a cluster (first steps chosen on PET-OMat-S v1.0.0, corrected to them), in the DFT code (130 atoms): 962 s on 8 vCPUs (AMD EPYC).", "r²SCAN+rVV10 points that relax a cluster (first steps chosen on PET-MAD-S v1.6.0, corrected to them), in the DFT code, 5 runs (130 atoms): 444 to 1,041 s each on 8 vCPUs (AMD EPYC, Intel Xeon).", "r²SCAN+rVV10 points that relax a cluster, in the DFT code, 3 runs (130 atoms): 301 to 1,022 s each on 8 vCPUs (AMD EPYC, Intel Xeon).", "r²SCAN+rVV10 points that relax a cluster (first steps chosen on PET-OMat-S v1.0.0, corrected to them), in the DFT code (130 atoms): 1,660 s on 8 vCPUs (Intel Xeon).", "r²SCAN+rVV10 points that relax a cluster, with the search for lower states (first steps chosen on PET-MAD-S v1.6.0, corrected to them), in the DFT code (130 atoms): 1,721 s on 16 vCPUs (AMD EPYC).", "r²SCAN+rVV10 points that relax a cluster, with the search for lower states, in the DFT code, 2 runs (130 atoms): 3,763 to 5,292 s each on 16 vCPUs (Intel Xeon).", "PBEsol points that relax a cluster, with the search for lower states (first steps chosen on PET-MAD-S v1.6.0, corrected to them), in the DFT code (130 atoms): 1,497 s on 16 vCPUs (Intel Xeon 6975P-C).", "rev-vdW-DF2 points that relax a cluster, with the search for lower states (first steps chosen on PET-MAD-S v1.6.0, corrected to them), in the DFT code (130 atoms): 919 s on 16 vCPUs (AMD EPYC).", "HSE06+D3(BJ) single point, with no result as it ran out of memory, 2 runs: 13,430 to 24,738 s each on 32 vCPUs (Intel Xeon).", "HSE06+D3(BJ) single point of a cluster on its slab, with the search for lower states, in the DFT code, 2 runs (130 atoms): 7,174 to 15,164 s each on 60 vCPUs (AMD EPYC, Intel Xeon).", "r²SCAN+rVV10 single points of a cluster lifted off its slab, with the search for lower states, in the DFT code, 2 runs (4 atoms): 308 to 345 s each on 8 vCPUs (AMD EPYC).", "PBEsol points that relax a cluster, with the search for lower states, in the DFT code (130 atoms): 2,507 s on 16 vCPUs (Intel Xeon).", "rev-vdW-DF2 points that relax a cluster, with the search for lower states, in the DFT code (130 atoms): 1,165 s on 16 vCPUs (Intel Xeon 6975P-C)."]}